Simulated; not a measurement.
{"formula": "Pm3AgO6", "space_group": "P-1", "property": "Bader charges", "method": {"name": "r²SCAN, with Bader's analysis of the density", "program": "our DFT code", "known_error": "In our tests on ten compounds of lanthanides with 4f in the core, our DFT code's charge on the lanthanide was 0.03 to 0.08 e higher than VASP's, and no other element's differed by more."}, "notes": ["Sites are numbered by element in the order of the structure's list, and are given only where an element's atoms differ by 0.05 e or more.", "A Bader charge is not an oxidation state: in a salt it's usually smaller, and in an alloy it also counts how the atoms share the space.", "Our own script averages the atoms' charges, and gives any maximum of the density on a bond between two like atoms of a non-metal or metalloid to those atoms.", "The remaining notes are on the crystal's structure and ground state.", "Pm is calculated as trivalent, with its 4f electrons held in the core, so their moment and levels are left out. Its PAW file is pslibrary's, regenerated with an added f projector that was set by agreement with VASP.", "In our tests on oxides and fluorides of Cu or Ag that is beyond divalent, the gap in r²SCAN was typically 45 to 65% narrower than HSE06's, which may itself be too wide."], "values": {"mean_charges_e": {"Ag": 1.12, "Pm": 2.19, "O": -1.28}, "charges_of_unlike_sites_e": {"O1": -1.21, "O2": -1.22, "O3": -1.41}, "mean_basin_volumes_Å3": {"Ag": 16.1, "Pm": 15.9, "O": 13.9}}, "structure": {"cell": {"a": 3.757, "b": 5.667, "c": 7.092, "alpha": 91.01, "beta": 103.13, "gamma": 91.09}, "sites": [["Ag", "1a", 0, 0, 0], ["Pm", "1b", 0, 0, 0.5], ["Pm", "2i", 0.3881, 0.4712, 0.2323], ["O", "2i", 0.13, 0.7919, 0.7974], ["O", "2i", 0.1547, 0.2961, 0.8811], ["O", "2i", 0.4843, 0.7442, 0.4809]], "relaxed_in": "r²SCAN", "starting_structure": "a guess, made by putting other elements into another crystal's structure, and relaxing or resizing it with learned potentials"}, "ground_state": {"method": "r²SCAN", "program": "our DFT code", "energy_above_hull_meV_per_atom": 0, "magnetic_order_without_4f_moments": "none"}, "run_times": {"this_property": ["Our DFT code, r²SCAN single point with Bader charges (10 atoms, 256 k-points): 10 s on 16 vCPUs (Intel Xeon)."]}}